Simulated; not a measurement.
{"series": "Single impacts of Ar at 15 eV on chlorinated monoclinic HfO₂(-111), with 2.3 terminal Cl and 6.9 bridging Cl per nm², along the normal", "what_changes": "the aim", "about": "These values are gathered from the members' own records, and the series may have further members that aren't given here. A pair of members is compared in the methods that have both. The methods disagree on it if two put it in opposite orders, each by more than any stated margin, and it's otherwise too close to tell if one is within that margin. Signs are counted likewise. A percentage is null where the mean size is within the margin. Agreement between methods doesn't show that they're right.", "quantities": [{"quantity": "the share of its energy that the projectile takes away, in %", "methods_and_checks": ["Each value is from one trajectory of a neutral atom into a slab at rest, by Born–Oppenheimer dynamics in VASP in the functional that is named. It hasn't been checked against measurements. The periodic cells are small, which can change what leaves and the damage. Such cells were tested against much larger ones with Ar, on a learned potential. Where either cell lost an atom off its top, both lost as many in about 70%. The counts of broken bonds differed by 28% of their mean. Bonds are judged by distance."], "members": [{"member": "a point 0.1 Å from the highest Hf atom", "note": "In r²SCAN: The Ar is reflected, and keeps 5.09 eV (33.9% of its energy). Nothing else leaves within 233 fs. No bond is left broken or new.", "r²SCAN": 33.9, "PBEsol": 36.0, "RPBE": 35.3}, {"member": "a point 0.1 Å from the highest atom, which is Cl", "note": "In r²SCAN: The Ar is reflected, and keeps 0.70 eV (4.7% of its energy). Nothing else leaves within 296 fs. No bond is left broken or new. Its own record lists a doubt.", "r²SCAN": 4.7}, {"member": "a point 0.1 Å from the middle of the widest gap between the top atoms", "note": "In r²SCAN: The Ar is reflected, and keeps 1.68 eV (11.2% of its energy). Nothing else leaves within 342 fs. No bond is left broken or new. Its own record lists a doubt.", "r²SCAN": 11.2}, {"member": "point 1 of an evenly scattered sequence", "note": "In r²SCAN: The Ar is reflected, and keeps 2.99 eV (19.9% of its energy). Nothing else leaves within 577 fs. No bond is left broken or new. Its own record lists a doubt.", "r²SCAN": 19.9}]}, {"quantity": "the projectile's greatest depth beneath the host's highest atom, in Å", "methods_and_checks": ["Each value is from one trajectory of a neutral atom into a slab at rest, by Born–Oppenheimer dynamics in VASP in the functional that is named. It hasn't been checked against measurements."], "members": [{"member": "a point 0.1 Å from the highest Hf atom", "r²SCAN": -1.74, "PBEsol": -1.69, "RPBE": -1.76}, {"member": "a point 0.1 Å from the highest atom, which is Cl", "note": "Its own record lists a doubt.", "r²SCAN": -3.5}, {"member": "a point 0.1 Å from the middle of the widest gap between the top atoms", "note": "Its own record lists a doubt.", "r²SCAN": -0.86}, {"member": "point 1 of an evenly scattered sequence", "note": "Its own record lists a doubt.", "r²SCAN": -1.11}]}, {"quantity": "the greatest kinetic energy of any of the slab's atoms, in eV", "methods_and_checks": ["Each value is from one trajectory of a neutral atom into a slab at rest, by Born–Oppenheimer dynamics in VASP in the functional that is named. It hasn't been checked against measurements."], "members": [{"member": "a point 0.1 Å from the highest Hf atom", "r²SCAN": 3.12, "PBEsol": 3.57, "RPBE": 2.98}, {"member": "a point 0.1 Å from the highest atom, which is Cl", "note": "Its own record lists a doubt.", "r²SCAN": 7.39}, {"member": "a point 0.1 Å from the middle of the widest gap between the top atoms", "note": "Its own record lists a doubt.", "r²SCAN": 2.55}, {"member": "point 1 of an evenly scattered sequence", "note": "Its own record lists a doubt.", "r²SCAN": 2.48}]}, {"quantity": "the potential energy at the step with the greatest force on the projectile, in eV", "methods_and_checks": ["Single points in VASP on structures from one r²SCAN trajectory for each member, counted from the slab at rest and the projectile far away. All the methods share those structures, and what an impact leaves is partly chance, so their agreement doesn't make a jump between members a trend. No such energy has been checked against a measurement."], "members": [{"member": "a point 0.1 Å from the highest Hf atom", "r²SCAN": 10.37, "r²SCAN+rVV10": 10.15, "PBEsol": 9.62, "RPBE": 11.25}, {"member": "a point 0.1 Å from the highest atom, which is Cl", "note": "Its own record lists a doubt.", "r²SCAN": 7.93, "r²SCAN+rVV10": 7.82, "PBEsol": 7.31, "RPBE": 8.1}, {"member": "a point 0.1 Å from the middle of the widest gap between the top atoms", "note": "Its own record lists a doubt.", "r²SCAN": 8.71, "r²SCAN+rVV10": 8.44, "PBEsol": 7.88, "RPBE": 9.62}, {"member": "point 1 of an evenly scattered sequence", "note": "Its own record lists a doubt.", "r²SCAN": 8.29, "r²SCAN+rVV10": 8.0, "PBEsol": 7.38, "RPBE": 9.22}], "agreement": {"margin": 0.2, "all methods": {"on_each_member's_sign": {"agree": 4, "disagree": 0}, "on_each_pair's_order": {"agree": 5, "disagree": 0, "too_close_to_tell": 1}}, "r²SCAN+rVV10 against r²SCAN": {"on_each_member's_sign": {"agree": 4, "disagree": 0}, "on_each_pair's_order": {"agree": 5, "disagree": 0, "too_close_to_tell": 1}, "mean_difference": -0.222, "mean_absolute_difference_as_percent_of_the_mean_size": 2.5, "mean_absolute_difference_in_changes_between_members_as_percent_of_their_mean_size": 7.6}, "PBEsol against r²SCAN": {"on_each_member's_sign": {"agree": 4, "disagree": 0}, "on_each_pair's_order": {"agree": 5, "disagree": 0, "too_close_to_tell": 1}, "mean_difference": -0.778, "mean_absolute_difference_as_percent_of_the_mean_size": 8.8, "mean_absolute_difference_in_changes_between_members_as_percent_of_their_mean_size": 12.3}, "RPBE against r²SCAN": {"on_each_member's_sign": {"agree": 4, "disagree": 0}, "on_each_pair's_order": {"agree": 6, "disagree": 0}, "mean_difference": 0.723, "mean_absolute_difference_as_percent_of_the_mean_size": 8.2, "mean_absolute_difference_in_changes_between_members_as_percent_of_their_mean_size": 29.8}}}]}